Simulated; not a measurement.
{"series": "Ordered monolayers: R–COOH → RCOO* + ½ H₂; bare Cu(100); 5.26 molecules per nm²", "what_changes": "the tail", "about": "These values are gathered from the members' own records, and the series may have further members that aren't given here. A pair of members is compared in the methods that have both. The methods disagree on it if two put it in opposite orders, each by more than any stated margin, and it's otherwise too close to tell if one is within that margin. Signs are counted likewise. A percentage is null where the mean size is within the margin. Agreement between methods doesn't show that they're right.", "quantities": [{"quantity": "the energy of the equation, per molecule, in eV", "methods_and_checks": ["Plane-wave PAW DFT in VASP 6.6.1, at 0 K with no vibrations. rev-vdW-DF2 relaxed the structures, and r²SCAN+rVV10, optB88-vdW and BEEF-vdW are single points on those. These calculations missed our marks against measured monolayers, as their changes of work function are off by 69 to 87%, mostly too negative, and their energies are unchecked. A second, harder search of 55 random layers found a packing over 0.1 eV lower for 3 of them, by up to 0.3 eV (16%). It moved their changes of work function, which depend strongly on the packing, by about 0.14 eV (12%) on average, and by up to 1.6 eV."], "members": [{"member": "R = ethyl", "rev-vdW-DF2": -1.06, "r²SCAN+rVV10": -1.34, "optB88-vdW": -1.25, "BEEF-vdW": -0.74}, {"member": "R = butyl", "rev-vdW-DF2": -1.2, "r²SCAN+rVV10": -1.47, "optB88-vdW": -1.46, "BEEF-vdW": -0.81}, {"member": "R = phenyl", "rev-vdW-DF2": -1.23, "r²SCAN+rVV10": -1.56, "optB88-vdW": -1.49, "BEEF-vdW": -0.76}, {"member": "R = benzyl", "note": "This layer is overcrowded: in rev-vdW-DF2 that of 4.51 per nm², at -1.32 eV a molecule, is lower even per area.", "rev-vdW-DF2": -1.13, "r²SCAN+rVV10": -1.47, "optB88-vdW": -1.42, "BEEF-vdW": -0.55}, {"member": "R = octyl", "rev-vdW-DF2": -1.52, "r²SCAN+rVV10": -1.8, "optB88-vdW": -1.92, "BEEF-vdW": -1.05}, {"member": "R = 11-aminoundecyl", "rev-vdW-DF2": -1.91, "r²SCAN+rVV10": -2.22, "optB88-vdW": -2.44, "BEEF-vdW": -1.31}, {"member": "R = undec-10-enyl", "rev-vdW-DF2": -1.75, "r²SCAN+rVV10": -2.07, "optB88-vdW": -2.26, "BEEF-vdW": -1.14}, {"member": "R = undecyl", "rev-vdW-DF2": -1.78, "r²SCAN+rVV10": -2.07, "optB88-vdW": -2.29, "BEEF-vdW": -1.23}, {"member": "R = biphenyl-4-yl", "rev-vdW-DF2": -1.51, "r²SCAN+rVV10": -1.85, "optB88-vdW": -1.91, "BEEF-vdW": -0.82}, {"member": "R = dodecyl", "rev-vdW-DF2": -1.87, "r²SCAN+rVV10": -2.16, "optB88-vdW": -2.41, "BEEF-vdW": -1.29}, {"member": "R = octadecyl", "rev-vdW-DF2": -2.41, "r²SCAN+rVV10": -2.72, "optB88-vdW": -3.19, "BEEF-vdW": -1.66}], "agreement": {"margin": 0.1, "all methods": {"on_each_member's_sign": {"agree": 11, "disagree": 0}, "on_each_pair's_order": {"agree": 39, "disagree": 1, "too_close_to_tell": 15}}, "r²SCAN+rVV10 against rev-vdW-DF2": {"on_each_member's_sign": {"agree": 11, "disagree": 0}, "on_each_pair's_order": {"agree": 46, "disagree": 0, "too_close_to_tell": 9}, "mean_difference": -0.305, "mean_absolute_difference_as_percent_of_the_mean_size": 19.3, "mean_absolute_difference_in_changes_between_members_as_percent_of_their_mean_size": 6.2}, "optB88-vdW against rev-vdW-DF2": {"on_each_member's_sign": {"agree": 11, "disagree": 0}, "on_each_pair's_order": {"agree": 47, "disagree": 0, "too_close_to_tell": 8}, "mean_difference": -0.425, "mean_absolute_difference_as_percent_of_the_mean_size": 26.9, "mean_absolute_difference_in_changes_between_members_as_percent_of_their_mean_size": 41.1}, "BEEF-vdW against rev-vdW-DF2": {"on_each_member's_sign": {"agree": 11, "disagree": 0}, "on_each_pair's_order": {"agree": 40, "disagree": 0, "too_close_to_tell": 15}, "mean_difference": 0.546, "mean_absolute_difference_as_percent_of_the_mean_size": 34.6, "mean_absolute_difference_in_changes_between_members_as_percent_of_their_mean_size": 30.7}}}, {"quantity": "the change of work function, in eV", "methods_and_checks": ["Plane-wave PAW DFT in VASP 6.6.1, at 0 K with no vibrations. rev-vdW-DF2 relaxed the structures, and r²SCAN+rVV10, optB88-vdW and BEEF-vdW are single points on those. These calculations missed our marks against measured monolayers, as their changes of work function are off by 69 to 87%, mostly too negative, and their energies are unchecked. A second, harder search of 55 random layers found a packing over 0.1 eV lower for 3 of them, by up to 0.3 eV (16%). It moved their changes of work function, which depend strongly on the packing, by about 0.14 eV (12%) on average, and by up to 1.6 eV."], "members": [{"member": "R = ethyl", "rev-vdW-DF2": -0.85, "r²SCAN+rVV10": -0.89, "optB88-vdW": -0.79, "BEEF-vdW": -0.66}, {"member": "R = butyl", "rev-vdW-DF2": -0.91, "r²SCAN+rVV10": -0.94, "optB88-vdW": -0.85, "BEEF-vdW": -0.71}, {"member": "R = phenyl", "rev-vdW-DF2": -1.28, "r²SCAN+rVV10": -1.33, "optB88-vdW": -1.25, "BEEF-vdW": -1.12}, {"member": "R = benzyl", "note": "This layer is overcrowded: in rev-vdW-DF2 that of 4.51 per nm², at -1.32 eV a molecule, is lower even per area.", "rev-vdW-DF2": -0.61, "r²SCAN+rVV10": -0.64, "optB88-vdW": -0.58, "BEEF-vdW": -0.44}, {"member": "R = octyl", "rev-vdW-DF2": -0.82, "r²SCAN+rVV10": -0.84, "optB88-vdW": -0.73, "BEEF-vdW": -0.63}, {"member": "R = 11-aminoundecyl", "rev-vdW-DF2": -1.78, "r²SCAN+rVV10": -1.82, "optB88-vdW": -1.72, "BEEF-vdW": -1.55}, {"member": "R = undec-10-enyl", "rev-vdW-DF2": -0.57, "r²SCAN+rVV10": -0.59, "optB88-vdW": -0.56, "BEEF-vdW": -0.38}, {"member": "R = undecyl", "rev-vdW-DF2": -0.92, "r²SCAN+rVV10": -0.94, "optB88-vdW": -0.86, "BEEF-vdW": -0.72}, {"member": "R = biphenyl-4-yl", "rev-vdW-DF2": -1.35, "r²SCAN+rVV10": -1.4, "optB88-vdW": -1.29, "BEEF-vdW": -1.19}, {"member": "R = dodecyl", "rev-vdW-DF2": -0.82, "r²SCAN+rVV10": -0.83, "optB88-vdW": -0.73, "BEEF-vdW": -0.63}, {"member": "R = octadecyl", "rev-vdW-DF2": -0.82, "r²SCAN+rVV10": -0.83, "optB88-vdW": -0.77, "BEEF-vdW": -0.62}], "agreement": {"margin": 0.3, "all methods": {"on_each_member's_sign": {"agree": 11, "disagree": 0}, "on_each_pair's_order": {"agree": 26, "disagree": 0, "too_close_to_tell": 29}}, "r²SCAN+rVV10 against rev-vdW-DF2": {"on_each_member's_sign": {"agree": 11, "disagree": 0}, "on_each_pair's_order": {"agree": 28, "disagree": 0, "too_close_to_tell": 27}, "mean_difference": -0.0291, "mean_absolute_difference_as_percent_of_the_mean_size": 3.0, "mean_absolute_difference_in_changes_between_members_as_percent_of_their_mean_size": 4.4}, "optB88-vdW against rev-vdW-DF2": {"on_each_member's_sign": {"agree": 11, "disagree": 0}, "on_each_pair's_order": {"agree": 26, "disagree": 0, "too_close_to_tell": 29}, "mean_difference": 0.0545, "mean_absolute_difference_as_percent_of_the_mean_size": 5.6, "mean_absolute_difference_in_changes_between_members_as_percent_of_their_mean_size": 7.0}, "BEEF-vdW against rev-vdW-DF2": {"on_each_member's_sign": {"agree": 11, "disagree": 0}, "on_each_pair's_order": {"agree": 28, "disagree": 0, "too_close_to_tell": 27}, "mean_difference": 0.189, "mean_absolute_difference_as_percent_of_the_mean_size": 19.4, "mean_absolute_difference_in_changes_between_members_as_percent_of_their_mean_size": 5.8}}}]}